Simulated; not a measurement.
{"formula": "AgTa2S4", "space_group": "P3m1", "property": "Bader charges", "method": {"name": "r²SCAN+rVV10, with Bader's analysis of the density", "program": "our DFT code", "known_error": "In our tests on over 100 crystals, our DFT code's and VASP's mean charges of an element differed by 0.01 e in the median, and by about 0.3 e at most, in perchlorates, where our DFT code's match a calculation with all the electrons."}, "notes": ["Sites are numbered by element in the order of the structure's list, and are given only where an element's atoms differ by 0.05 e or more.", "A Bader charge is not an oxidation state: in a salt it's usually smaller, and in an alloy it also counts how the atoms share the space.", "Our own script averages the atoms' charges, and gives any maximum of the density on a bond between two like atoms of a non-metal or metalloid to those atoms.", "Electrons between the atoms, as in an electride, count as an atom's unless the density has a maximum there.", "The values leave out spin–orbit coupling."], "caution": "The crystal's structure or ground state is in some doubt; see the notes after the results.", "structure": {"cell": {"a": 3.347, "c": 13.443}, "sites": [["Ag", "1a", 0, 0, 0], ["Ta", "1a", 0, 0, 0.2555], ["Ta", "1b", "1/3", "2/3", 0.7059], ["S", "1a", 0, 0, 0.5936], ["S", "1a", 0, 0, 0.8214], ["S", "1b", "1/3", "2/3", 0.1385], ["S", "1b", "1/3", "2/3", 0.3679]], "relaxed_in": "r²SCAN+rVV10", "starting_structure": "a guess, made by putting other elements into another crystal's structure, and relaxing or resizing it with learned potentials"}, "values": {"mean_charges_e": {"Ag": 0.41, "Ta": 1.75, "S": -0.98}, "charges_of_unlike_sites_e": {"S1": -0.93, "S2": -0.99, "S3": -1.06, "S4": -0.92}, "mean_basin_volumes_Å3": {"Ag": 19.4, "Ta": 12.9, "S": 21.3}}, "ground_state": {"method": "r²SCAN+rVV10", "program": "our DFT code", "energy_above_hull_meV_per_atom": 24, "magnetic_order": "none"}, "notes_on_the_results": {"notes": ["The remaining notes are on the crystal's structure and ground state.", "Learned potentials relaxed some other structures of this formula and put them higher, and DFT didn't calculate them, so one may still be lower."]}, "run_times": {"this_property": ["Our DFT code, r²SCAN+rVV10 single point with Bader charges (7 atoms, 900 k-points): 30 s on 4 vCPUs (AMD EPYC)."]}}